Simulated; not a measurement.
{"formula": "Ra2AgCl6", "space_group": "P2_1/c", "property": "magnetic ground state among collinear orders", "method": {"name": "r²SCAN+rVV10", "program": "dft", "known_error": "On insulators without a U in our tests, it told rightly whether a magnet has a net moment or is an antiferromagnet in 124 of 135, missed measured ordered moments by 0.4 μB on average, and gave an order to 9 of 22 that really have none."}, "notes": ["The moments are spins alone, and a site's is that within a sphere whose radius is about 0.4 of its atom's shortest bond.", "A label such as Cl2 counts that element's sites, in the structure's order.", "The values with spin–orbit coupling rest on a further run, with no atom moved and the spins started along c. All the others leave it out.", "Nearly all the compounds of Ra from which the hull is built are copies of like elements' compounds, so a missing competing phase is likelier than usual.", "Without a U, the gap in r²SCAN+rVV10 of a compound with moments on an open d shell can be several times too narrow."], "caution": "Some of these results are doubtful; see the notes after them.", "structure": {"cell": {"a": 6.425, "b": 8.593, "c": 11.495, "beta": 122.59}, "sites": [["Ag", "2a", 0, 0, 0], ["Ra", "4e", 0.2944, 0.114, 0.7345], ["Cl", "4e", 0.2171, 0.6859, 0.0526], ["Cl", "4e", 0.17, 0.0155, 0.2493], ["Cl", "4e", 0.3667, 0.1514, 0.0396]], "relaxed_in": "r²SCAN+rVV10", "starting_structure": "a guess, made by putting other elements into another crystal's structure, with its cell estimated from like compounds, by learned potentials and a fit to DFT's volumes"}, "values": {"magnetic_order": "ferromagnetic", "kind_of_order_is_decided_in_this_method": false, "net_moment_μB_per_formula_unit": 1.0, "magnetisation_T": 0.044, "site_moments_μB": {"Ag": 0.38, "Cl2": 0.13, "Cl3": 0.12}, "with_spin_orbit": {"sizes_of_spin_moments_μB": {"Ag": 0.38}, "net_spin_moment_μB_per_formula_unit": 1.0}, "without_it_on_the_same_k_points": {"sizes_of_spin_moments_μB": {"Ag": 0.38}, "net_spin_moment_μB_per_formula_unit": 1.0}, "list_of_orders": [{"order": "parallel spins", "energy_meV_per_magnetic_atom": 0}, {"order": "spins opposed in all of the Ag–Ag pairs at 6.43 Å and all at 7.18 Å", "energy_meV_per_magnetic_atom": 0.2}, {"order": "spins opposed in none of the Ag–Ag pairs at 6.43 Å and half at 7.18 Å", "energy_meV_per_magnetic_atom": 0.3}, {"order": "spins opposed in all of the Ag–Ag pairs at 6.43 Å and half at 7.18 Å", "energy_meV_per_magnetic_atom": 0.3}]}, "ground_state": {"method": "r²SCAN+rVV10", "program": "dft", "energy_above_hull_meV_per_atom": 7}, "notes_on_the_results": {"notes": ["By their coarse meshes of k-points, the list's energies can be several meV off.", "The lowest orders that were compared lie within 1 meV per magnetic atom of each other, so in this method the crystal would order only below about 10 K, if at all, unless other pairs of spins couple more strongly.", "The crystal's relaxation moved far from the starting structure.", "The magnetic order is undecided, since the lowest states are too close to rank with confidence. One of them has opposed spins and no net moment, and the values are for another.", "This is the lowest state found from seven collinear starts. The list's distances and energies, per Ag, are from rougher runs with fewer k-points, on the structure relaxed from parallel spins. With the full k-points, and relaxed only where that promised a gain, the best other state lies 0.2 meV per Ag higher. The gap depends on the order: in r²SCAN+rVV10 and on the same k-points, another state, with opposed spins and no net moment, has a gap that is 0.06 eV wider. The list leaves out further states, from +0.4 up."]}}